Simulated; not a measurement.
{"formula": "AuSbSe", "space_group": "C2/c", "property": "band gap", "method": {"name": "HSE06, without phonons or spin–orbit coupling, but for the values that name the coupling", "program": "dft"}, "notes": ["HSE06's band edges were sought on its k-mesh, at points where the ground state's bands lie at or near their edges, and where its own levels pointed to a narrower gap. So a place that symmetry doesn't fix is usually taken from those bands, and is only rough.", "The change that spin–orbit coupling makes to the gap is from HSE06 made self-consistent with it.", "Coordinates of k are in the reciprocal axes of the conventional cell."], "caution": "The crystal's structure or ground state is in some doubt; see the notes after the results.", "values": {"band_gap_eV": 0.41, "gap_type": "indirect", "valence_top_at": "near k = (0, 0.04, 0)", "conduction_bottom_at": "near k = (1, 0.36, 0)", "least_direct_gap_eV": 0.81, "least_direct_gap_at": "near k = (0.19, 0, −0.12)", "band_gap_with_spin_orbit_eV": 0.41, "least_direct_gap_with_spin_orbit_eV": 0.79}, "structure": {"cell": {"a": 11.485, "b": 4.456, "c": 11.889, "beta": 104.67}, "sites": [["Au", "8f", 0.1322, 0.2176, 0.1316], ["Sb", "8f", 0.0358, 0.2174, 0.9016], ["Se", "8f", 0.2008, 0.1337, 0.3546]], "relaxed_in": "r²SCAN+rVV10", "starting_structure": "a guess, made by putting other elements into another crystal's structure, and relaxing or resizing it with learned potentials"}, "ground_state": {"method": "r²SCAN+rVV10", "program": "dft", "energy_above_hull_meV_per_atom": 1, "band_gap_eV": 0.2, "band_gap_with_spin_orbit_eV": 0.19, "magnetic_order": "none"}, "notes_on_the_results": {"notes": ["The remaining notes are on the crystal's structure and ground state.", "Learned potentials relaxed some other structures of this formula and put them higher, and DFT didn't calculate them, so one may still be lower."], "on_the_method": {"known_error": "In our tests on 27 semiconductors to which it gave under 1 eV, HSE06 missed the measured gap by 0.2 eV on average."}}, "run_times": {"this_property": ["HSE06 single point with band energies, 4 runs (12 atoms): from 28 s (15 k-points, bands at 4 k-points) to 70 s (60 k-points, bands at 9 k-points) on 16 vCPUs (AMD EPYC), summing to 3.5 min.", "HSE06+SOC single point with band energies (12 atoms, 15 k-points, bands at 4 k-points): 1.9 min on 32 vCPUs (AMD EPYC).", "Together these used 1.9 vCPU-hours."]}}